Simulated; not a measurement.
{"material": "amorphous Si₇₃Al₂₀Ta₇ oxide", "family": "silicate, aluminate and oxynitride glasses", "design": {"Al": 20, "Mg": 0, "Sr": 0, "La": 0, "Y": 0, "Sc": 0, "Ta": 7, "Ti": 0, "nitrogen": 0}, "nominal_atomic_percent": {"Si": 24.87, "Al": 6.81, "Ta": 2.38, "O": 65.93}, "method": "One small cell of this glass, which a learned potential quenched from the melt. r²SCAN in the DFT code relaxed the atoms without spin, in a cell whose volume the potential had set, and HSE06 was run on the result. A gap lies between a cell's highest filled and lowest empty levels at Γ, so tail and defect states count. The formation energy is from the elements' crystals and O₂ and N₂ molecules, with no correction. The quench is many orders of magnitude faster than any real melt's, and the glass has no hydrogen or pores, so a deposited film may be denser or lighter. This composition may crystallise or unmix when it is really melted.", "check_against_measurements": "None of these values has been checked against measurements.", "atoms_in_the_cell": {"Al": 6, "O": 54, "Si": 20, "Ta": 2}, "shows_crystalline_order": false, "formation_energy_ev_per_atom": -2.942, "r2scan_gap_ev": 3.94, "hse06_gap_ev": 5.182, "relaxation": {"converged": true, "steps": 7, "energy_change_ev": -0.119, "largest_force_left_ev_per_angstrom": 0.03}, "structure_from_the_learned_potential": {"cubic_cell_side_angstrom": 10.725, "positions_angstrom": {"Al": [[1.741, 6.757, 0.101], [8.188, 0.89, 8.133], [7.206, 9.279, 1.408], [3.29, 4.971, 1.416], [4.496, 8.106, 0.612], [5.584, 9.34, 9.05]], "O": [[5.482, 3.872, 9.383], [3.489, 6.392, 4.983], [7.595, 0.248, 1.366], [5.907, 9.264, 0.1], [7.426, 5.589, 7.061], [4.24, 5.959, 8.149], [4.518, 10.511, 8.279], [5.255, 4.642, 1.126], [9.598, 4.5, 10.57], [5.766, 7.185, 1.5], [7.572, 1.996, 6.915], [8.678, 8.437, 0.884], [5.716, 1.92, 0.464], [10.214, 3.94, 2.06], [3.439, 3.241, 0.51], [1.493, 5.097, 0.664], [3.2, 9.17, 1.279], [2.061, 1.009, 1.497], [7.922, 2.842, 1.252], [1.114, 5.331, 4.888], [0.359, 10.265, 5.632], [3.303, 8.069, 7.001], [6.729, 5.978, 10.057], [10.183, 7.434, 9.678], [0.186, 6.481, 7.111], [6.874, 6.614, 4.628], [4.998, 8.463, 4.888], [7.775, 5.377, 1.699], [2.462, 8.865, 4.706], [0.694, 9.772, 3.108], [4.18, 8.193, 9.519], [9.294, 5.679, 5.167], [3.377, 6.61, 0.767], [7.362, 3.965, 5.027], [0.925, 2.728, 10.672], [6.942, 8.897, 3.103], [3.636, 2.185, 7.524], [7.354, 8.935, 5.738], [1.958, 6.958, 9.121], [7.896, 1.504, 9.708], [2.975, 4.673, 3.053], [0.135, 9.916, 0.107], [3.143, 3.846, 5.543], [5.544, 3.912, 6.89], [9.846, 0.524, 7.748], [0.554, 8.99, 7.911], [0.067, 7.768, 4.768], [7.24, 10.052, 8.185], [6.27, 7.824, 8.042], [5.312, 2.156, 5.358], [0.705, 7.799, 1.095], [2.922, 1.145, 9.796], [1.871, 0.391, 7.572], [8.897, 7.986, 7.539]], "Si": [[0.422, 10.473, 7.258], [4.241, 2.996, 6.308], [6.434, 5.87, 0.938], [2.674, 5.061, 4.565], [6.645, 2.899, 6.01], [5.083, 3.322, 0.091], [0.876, 9.155, 4.603], [8.771, 4.182, 1.27], [6.559, 8.237, 4.482], [3.278, 0.777, 8.251], [3.585, 7.941, 5.408], [10.724, 6.311, 5.492], [10.379, 7.682, 8.076], [0.263, 4.047, 0.6], [10.112, 8.425, 0.247], [3.351, 7.312, 8.425], [2.32, 1.999, 0.252], [7.732, 5.51, 5.438], [7.477, 8.665, 7.313], [7.346, 1.522, 0.475]], "Ta": [[6.03, 5.485, 8.35], [1.522, 9.897, 1.447]]}}, "structure_relaxed_by_dft": {"cubic_cell_side_angstrom": 10.725, "positions_angstrom": {"Al": [[1.743, 6.752, 0.09], [8.188, 0.884, 8.122], [7.242, 9.315, 1.417], [3.289, 4.967, 1.425], [4.514, 8.088, 0.605], [5.593, 9.347, 9.065]], "O": [[5.497, 3.861, 9.388], [3.475, 6.394, 4.983], [7.616, 0.283, 1.374], [5.921, 9.245, 0.126], [7.423, 5.591, 7.064], [4.254, 5.966, 8.133], [4.52, 10.527, 8.296], [5.275, 4.614, 1.144], [9.6, 4.485, 10.556], [5.736, 7.158, 1.542], [7.577, 2.002, 6.906], [8.704, 8.475, 0.857], [5.683, 1.88, 0.436], [10.168, 3.924, 2.054], [3.438, 3.26, 0.505], [1.468, 5.1, 0.675], [3.188, 9.131, 1.263], [2.105, 0.997, 1.496], [7.841, 2.893, 1.196], [1.102, 5.308, 4.912], [0.368, 10.299, 5.615], [3.315, 8.074, 6.999], [6.671, 6.013, 10.068], [10.216, 7.443, 9.671], [0.133, 6.437, 7.132], [6.86, 6.61, 4.628], [5.006, 8.467, 4.878], [7.8, 5.42, 1.67], [2.477, 8.873, 4.712], [0.699, 9.731, 3.113], [4.18, 8.204, 9.518], [9.278, 5.696, 5.145], [3.383, 6.585, 0.744], [7.356, 3.971, 5.02], [0.91, 2.716, 0.003], [6.96, 8.898, 3.103], [3.633, 2.187, 7.503], [7.361, 8.927, 5.735], [1.988, 6.92, 9.111], [7.884, 1.503, 9.696], [2.941, 4.672, 3.058], [0.172, 9.932, 0.116], [3.165, 3.855, 5.543], [5.553, 3.935, 6.899], [9.847, 0.484, 7.767], [0.558, 8.959, 7.843], [0.097, 7.767, 4.828], [7.218, 10.044, 8.182], [6.244, 7.812, 8.032], [5.325, 2.174, 5.372], [0.736, 7.818, 1.086], [2.911, 1.179, 9.779], [1.875, 0.363, 7.577], [8.877, 8.01, 7.563]], "Si": [[0.423, 10.462, 7.242], [4.263, 3.01, 6.31], [6.42, 5.872, 0.96], [2.663, 5.062, 4.579], [6.656, 2.905, 6.015], [5.094, 3.309, 0.1], [0.893, 9.154, 4.63], [8.749, 4.183, 1.244], [6.569, 8.239, 4.481], [3.277, 0.783, 8.24], [3.597, 7.945, 5.403], [10.713, 6.299, 5.512], [10.362, 7.671, 8.066], [0.245, 4.048, 0.614], [10.144, 8.441, 0.24], [3.367, 7.326, 8.419], [2.325, 2.002, 0.257], [7.72, 5.509, 5.433], [7.452, 8.663, 7.314], [7.327, 1.525, 0.458]], "Ta": [[6.024, 5.482, 8.36], [1.541, 9.891, 1.471]]}}, "run_times": ["a learned potential's quench at 7 K/ps in LAMMPS, 4 melts to a run, 4 runs (399 to 402 atoms): 4,090 to 4,107 s each on 4 vCPUs (AMD EPYC).", "a learned potential's quench of 6 small cells in LAMMPS (82 atoms): 162 s on 4 vCPUs (Intel Xeon).", "r²SCAN relaxation, 6 runs (77 to 82 atoms): 25 to 90 s each on 16 vCPUs (AMD EPYC, Intel Xeon).", "r²SCAN single point, 6 runs (77 to 82 atoms): 6 to 22 s each on 16 vCPUs (AMD EPYC, Intel Xeon).", "HSE06 single point, 6 runs (77 to 82 atoms): 11 to 24 s each on 16 vCPUs (AMD EPYC, Intel Xeon)."]}